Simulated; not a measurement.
{"material": "Cmce LaOS(110) on P-62m CaAgP(0001)", "family": "junctions of semiconductors and insulators", "design": {"substrate": "CaAgP", "film": "LaOS", "fit": 1}, "method": "One abrupt interface between two stoichiometric slabs in vacuum, at 0 K, with the film strained to the substrate. Indices are on the axes of each space group's standard setting. Each crystal was relaxed beforehand in r²SCAN+rVV10 in VASP. The learned potential PET-MAD ranked its faces and endings, and with D3 chose the arrangement, and but for magnetic metals and some other magnets set the film's thinning and inner displacements and each slab's far face, which DFT holds as they are. r²SCAN+rVV10 in our DFT code (PAW, 480 eV, dipole correction) relaxed up to 6 Å on each side of the interface, and the same atoms of each slab alone, for up to three pairs of endings. The values are those of the pair with the highest work of separation less the cost of its two cuts, which is the potential's less what the bare slabs gain in DFT. Band edges are those of the unstrained bulk crystals in HSE06, plus any spin–orbit shift from r²SCAN in VASP, lined up by the atoms' potentials in each slab's middle, and followed to the interface along any field there.", "check_against_measurements": {"summary": "The valence offsets were compared with published measurements on 103 pairs, whatever face was measured, and the conduction offsets on 40, many of them derived from measured gaps. They were 0.91 and 0.93 eV off (root mean square). Half of the valence offsets were within 0.38 eV, but 19 missed by over 1 eV, and the worst by 3.9 eV. Sorted afterwards, those with a face that is said to be made neutral by a partly filled plane, or with a warning of a field, did no better than predicting no change, and those with a gap of over 6 eV were about 1.2 eV off. The work and the dipole are unchecked. About a fifth of the library was added after this comparison: most of its magnets, ordered alloys and semimetals, every crystal of over 24 atoms, and those with Pr, Nd or a noble gas.", "properties": {"valence offset": {"bar": "missed, with a mean error in a change of 0.92 eV, against a bar of 0.35 and 1.76 for predicting no change", "least_change_taken_as_resolved": "0.95 eV"}, "conduction offset": {"bar": "missed, with a mean error in a change of 0.70 eV, against a bar of 0.35 and 1.42 for predicting no change", "least_change_taken_as_resolved": "0.95 eV"}}}, "known_limit": "Our DFT code often warns that a k-mesh, which is shifted off Γ, lacks the crystal's symmetry. For 107 bulk crystals with that warning, the HSE06 gaps were within 0.1 eV of VASP's. Its effect on the slabs is untested.", "warnings": ["Nothing tests how far the two crystals would react in time, or whether this interface could be grown. Other faces, endings or oxygen contents can give very different values."], "caution": "Some of these results are doubtful; see the notes after them.", "substrate": {"formula": "CaAgP", "space_group": "P-62m", "lattice_lengths_A": [7.004, 7.004, 4.173], "face": "(0001)", "cells_in_the_ending": 2, "outer_planes_before_relaxing": "Ca₃P, Ag₆P₄ at 2.1 Å", "on_the_relaxed_bare_face": "each element's outermost atom lies at a depth of 0.0 Å for P, 0.3 Å for Ca and 2.1 Å for Ag", "hse06_gap_eV": 0.14, "r2scan_rvv10_gap_without_spin_orbit_coupling_eV": 0.08, "spin_orbit_coupling_included": true, "bare_ionisation_energy_eV": 2.25, "bare_electron_affinity_eV": 2.11}, "film": {"formula": "LaOS", "space_group": "Cmce", "lattice_lengths_A": [13.189, 5.927, 5.923], "face": "(110)", "cells_in_the_ending": 1, "outer_planes_before_relaxing": "LaS, O₂ at 0.9 Å, LaS at 1.6 Å, LaS at 2.8 Å", "on_the_relaxed_bare_face": "each element's outermost atom lies at a depth of 0.0 Å for S, 0.3 Å for La and 0.9 Å for O", "note": "The lattice lengths are the unstrained crystal's, and the bare levels the strained film's.", "hse06_gap_eV": 2.51, "r2scan_rvv10_gap_without_spin_orbit_coupling_eV": 1.82, "spin_orbit_coupling_included": true, "bare_ionisation_energy_eV": 3.67, "bare_electron_affinity_eV": 1.16}, "fit": "2 cells of LaOS(110) on 2 of CaAgP(0001), with [1-10] along [2-1-10], in 85.0 Å² and 192 atoms; the film is strained by +2.4% and −3.1% in the plane and +0.5% along its normal", "values": {"valence_offset_eV": -1.24, "conduction_offset_eV": 1.13, "work_of_separation_J_per_m2": 1.54, "shortest_distance_across_A": 2.15, "interface_dipole_eV": 0.17, "alignment": "straddling (type I), with the lower conduction edge in CaAgP and the higher valence edge in CaAgP"}, "standard_errors": {}, "definitions": {"valence_offset_eV": "The film's valence edge less the substrate's.", "conduction_offset_eV": "The film's conduction edge less the substrate's.", "work_of_separation_J_per_m2": "The energy to part the interface into two relaxed slabs, with the film still strained.", "shortest_distance_across_A": "The shortest distance between an atom of the substrate and one of the film.", "interface_dipole_eV": "How far joining raises the film's levels against the substrate's, from where a common vacuum level puts them."}, "search": ["the learned potential PET-MAD, with D3's dispersion, relaxed 32 placings, and has a work of separation of 1.60 J/m² for this one", "CaAgP(0001) is made neutral by a partly filled outer plane, and ends, before relaxing and in 2 cells of its face, in Ca₃P, Ag₆P₄ at 2.1 Å", "LaOS ends, before relaxing and in one cell of its face, in LaS, O₂ at 0.9 Å, LaS at 1.6 Å, LaS at 2.8 Å"], "other_endings": [], "bonding": "shortest distance across 2.15 Å (S–P, the film's atom first); contacts within 1.17 times their covalent radii and 0.7 Å of both atoms' shortest: S–P 1.2 per nm² at 2.15 Å, O–Ca 5.9 per nm² at 2.29–2.57 Å, S–Ca 5.9 per nm² at 2.64–3.03 Å, S–Ag 1.2 per nm² at 2.71 Å, La–P 2.4 per nm² at 3.15–3.17 Å, La–Ag 4.7 per nm² at 3.28–3.74 Å", "structure": {"cell_A": [[-3.502, 6.066, 0.0], [-10.506, -6.066, 0.0], [0.0, 0.0, 57.6]], "symbols": "Ca Ca P Ca Ag Ag Ag P P Ag Ag Ag P P Ca Ca Ca P Ca Ca Ca P Ag Ag Ag P P Ag Ag Ag P P Ca Ca Ca P Ca Ca Ca P Ag Ag Ag P P Ag Ag Ag P P Ca Ca Ca P Ca Ca Ca P Ag Ag Ag P P Ag Ag Ag P P Ca Ca Ca P Ca Ca Ca P Ag Ag Ag P P Ag Ag Ag P P Ca Ca Ca P Ca Ca Ca P Ag Ag Ag P P Ag Ag Ag P P Ca Ca Ca P La S O O S La La S O O S La La S O O S La La S O O S La La S O O S La La S O O S La La S O O S La La S O O S La La S O O S La La S O O S La La S O O S La La S O O S La La S O O S La La S O O S La", "substrate_atoms": 108, "positions_from_the_learned_potential_A": [[-1.36, 2.35, 7.15], [-5.05, 3.7, 7.16], [-13.96, -0.08, 6.83], [-11.18, 0.16, 7.16], [-13.14, -1.5, 9.0], [-1.81, -0.0, 9.04], [-6.12, 1.55, 9.17], [-7.01, 4.03, 9.04], [-3.53, 2.02, 8.93], [-6.05, -1.65, 9.05], [-8.79, 0.01, 9.17], [-9.6, -4.5, 9.03], [-10.49, -2.0, 8.93], [-10.49, 2.02, 9.04], [-1.46, 2.53, 11.07], [-4.09, -0.02, 11.06], [-4.94, 3.59, 11.1], [-0.02, 0.03, 11.09], [-8.45, 2.49, 11.1], [-11.15, 0.01, 11.1], [-8.45, -2.53, 11.06], [-6.97, -0.05, 10.98], [-13.13, -1.52, 13.15], [-1.76, 0.0, 13.15], [-6.12, 1.52, 13.15], [-7.0, 4.04, 13.15], [-3.5, 2.02, 13.15], [-6.12, -1.52, 13.15], [-8.76, 0.0, 13.15], [-9.63, -4.54, 13.15], [-10.51, -2.02, 13.15], [-7.0, -4.04, 13.15], [-1.44, 2.5, 15.24], [-4.11, -0.0, 15.24], [-4.95, 3.56, 15.24], [0.0, 0.0, 15.24], [-8.45, 2.5, 15.24], [-11.12, -0.0, 15.24], [-8.45, -2.5, 15.24], [-7.0, -0.0, 15.24], [-13.13, -1.52, 17.33], [-1.76, 0.0, 17.33], [-6.12, 1.52, 17.33], [-7.0, 4.04, 17.33], [-3.5, 2.02, 17.33], [-6.12, -1.52, 17.33], [-8.76, 0.0, 17.33], [-9.63, -4.54, 17.33], [-10.51, -2.02, 17.33], [-7.0, -4.04, 17.33], [-1.44, 2.5, 19.41], [-4.11, -0.0, 19.41], [-4.95, 3.56, 19.41], [0.0, 0.0, 19.41], [-8.45, 2.5, 19.41], [-11.12, -0.0, 19.41], [-8.45, -2.5, 19.41], [-7.0, -0.0, 19.41], [-13.13, -1.52, 21.5], [-1.76, 0.0, 21.5], [-6.12, 1.52, 21.5], [-7.0, 4.04, 21.5], [-3.5, 2.02, 21.5], [-6.12, -1.52, 21.5], [-8.76, 0.0, 21.5], [-9.63, -4.54, 21.5], [-10.51, -2.02, 21.5], [-7.0, -4.04, 21.5], [-1.44, 2.5, 23.59], [-4.11, -0.0, 23.59], [-4.95, 3.56, 23.59], [0.0, 0.0, 23.59], [-8.45, 2.5, 23.59], [-11.12, -0.0, 23.59], [-8.45, -2.5, 23.59], [-7.0, -0.0, 23.59], [-13.13, -1.52, 25.67], [-1.76, 0.0, 25.67], [-6.12, 1.52, 25.67], [-7.0, 4.04, 25.67], [-3.5, 2.02, 25.67], [-6.12, -1.52, 25.67], [-8.76, 0.0, 25.67], [-9.63, -4.54, 25.67], [-10.51, -2.02, 25.67], [-7.0, -4.04, 25.67], [-11.94, -3.57, 27.72], [-4.15, -0.0, 27.73], [-4.92, 3.56, 27.7], [-13.94, -0.0, 27.74], [-8.49, 2.51, 27.8], [-11.07, -0.01, 27.82], [-8.48, -2.49, 27.83], [-7.08, -0.02, 27.75], [-2.62, 4.47, 29.77], [-1.68, 0.01, 29.64], [-6.12, 1.57, 29.61], [-6.94, 4.07, 29.8], [-3.48, 2.0, 29.68], [-6.14, -1.49, 29.91], [-9.04, -0.08, 30.04], [-9.64, -4.58, 29.82], [-10.6, -2.11, 29.93], [-7.03, -4.0, 29.94], [-3.33, -0.05, 32.08], [-5.07, 3.31, 31.91], [-8.62, -2.78, 32.23], [-6.14, 0.33, 31.76], [-11.04, -4.11, 50.49], [-4.91, 1.8, 50.77], [-3.83, -1.64, 49.82], [-0.94, -0.05, 49.75], [-3.43, 2.26, 49.34], [-12.88, -0.79, 48.98], [-2.56, -0.54, 48.17], [-5.66, 0.2, 47.86], [-6.57, 3.37, 47.23], [-3.93, 4.86, 47.16], [-1.42, 1.98, 46.51], [-4.45, 2.72, 46.3], [-13.38, -0.03, 45.38], [-3.74, -0.06, 45.14], [-6.0, 2.37, 44.52], [-3.36, 3.86, 44.46], [-2.11, 0.23, 43.83], [-11.74, -2.84, 43.59], [-4.9, 3.5, 42.67], [-4.42, -1.85, 42.44], [-5.41, 1.35, 41.8], [-2.77, 2.84, 41.74], [-0.26, -0.03, 41.11], [-3.28, 0.69, 40.88], [-12.2, -2.07, 39.95], [-6.07, 3.96, 39.71], [-4.82, 0.33, 39.09], [-2.18, 1.82, 39.02], [-4.44, 4.25, 38.4], [-10.56, -4.88, 38.16], [-3.73, 1.49, 37.28], [-6.77, 2.21, 36.93], [-4.25, -0.68, 36.33], [-1.6, 0.78, 36.26], [-2.67, 4.15, 35.75], [-5.68, 4.68, 35.33], [-11.07, -3.88, 34.74], [-4.41, 2.0, 34.35], [-3.81, -1.81, 33.48], [-4.61, 5.31, 33.14], [-2.83, 2.43, 33.01], [-12.81, -0.67, 32.84], [-5.78, -1.08, 50.49], [-10.17, -1.23, 50.77], [-9.08, -4.68, 49.82], [-6.19, -3.08, 49.75], [-8.68, -0.77, 49.34], [-7.63, 2.24, 48.98], [-7.81, -3.57, 48.17], [-10.92, -2.83, 47.86], [-11.83, 0.34, 47.23], [-9.18, 1.83, 47.16], [-6.68, -1.06, 46.51], [-9.7, -0.31, 46.3], [-8.13, 3.0, 45.38], [-9.0, -3.1, 45.14], [-11.25, -0.66, 44.52], [-8.61, 0.82, 44.46], [-7.36, -2.81, 43.83], [-6.48, 0.19, 43.59], [-10.15, 0.47, 42.67], [-9.68, -4.88, 42.44], [-10.67, -1.69, 41.8], [-8.02, -0.19, 41.74], [-5.51, -3.06, 41.11], [-8.53, -2.35, 40.88], [-6.95, 0.96, 39.95], [-11.32, 0.93, 39.71], [-10.07, -2.7, 39.09], [-7.44, -1.22, 39.02], [-9.69, 1.22, 38.4], [-5.31, -1.84, 38.16], [-8.99, -1.5, 37.25], [-12.04, -0.75, 37.1], [-9.45, -3.68, 36.41], [-6.87, -2.19, 36.31], [-7.86, 1.12, 35.47], [-10.88, 1.72, 35.38], [-5.89, -0.92, 34.59], [-10.29, -1.21, 34.14], [-9.15, -4.62, 33.61], [-6.68, -2.97, 33.54], [-8.06, -0.15, 32.56], [-8.43, 2.61, 32.21]], "relaxed_positions_A": [[-1.36, 2.35, 7.15], [-5.05, 3.7, 7.16], [-13.96, -0.08, 6.83], [-11.18, 0.16, 7.16], [-13.14, -1.5, 9.0], [-1.81, -0.0, 9.04], [-6.12, 1.55, 9.17], [-7.01, 4.03, 9.04], [-3.53, 2.02, 8.93], [-6.05, -1.65, 9.05], [-8.79, 0.01, 9.17], [-9.6, -4.5, 9.03], [-10.49, -2.0, 8.93], [-10.49, 2.02, 9.04], [-1.46, 2.53, 11.07], [-4.09, -0.02, 11.06], [-4.94, 3.59, 11.1], [-0.02, 0.03, 11.09], [-8.45, 2.49, 11.1], [-11.15, 0.01, 11.1], [-8.45, -2.53, 11.06], [-6.97, -0.05, 10.98], [-13.13, -1.52, 13.15], [-1.76, 0.0, 13.15], [-6.12, 1.52, 13.15], [-7.0, 4.04, 13.15], [-3.5, 2.02, 13.15], [-6.12, -1.52, 13.15], [-8.76, 0.0, 13.15], [-9.63, -4.54, 13.15], [-10.51, -2.02, 13.15], [-7.0, -4.04, 13.15], [-1.44, 2.5, 15.24], [-4.11, 0.0, 15.24], [-4.95, 3.56, 15.24], [0.0, 0.0, 15.24], [-8.45, 2.5, 15.24], [-11.12, 0.0, 15.24], [-8.45, -2.5, 15.24], [-7.0, 0.0, 15.24], [-13.13, -1.52, 17.33], [-1.76, 0.0, 17.33], [-6.12, 1.52, 17.33], [-7.0, 4.04, 17.33], [-3.5, 2.02, 17.33], [-6.12, -1.52, 17.33], [-8.76, 0.0, 17.33], [-9.63, -4.54, 17.33], [-10.51, -2.02, 17.33], [-7.0, -4.04, 17.33], [-1.44, 2.5, 19.41], [-4.11, 0.0, 19.41], [-4.95, 3.56, 19.41], [0.0, 0.0, 19.41], [-8.45, 2.5, 19.41], [-11.12, 0.0, 19.41], [-8.45, -2.5, 19.41], [-7.0, 0.0, 19.41], [-13.13, -1.52, 21.5], [-1.76, 0.0, 21.5], [-6.12, 1.52, 21.5], [-7.0, 4.04, 21.5], [-3.5, 2.02, 21.5], [-6.12, -1.52, 21.5], [-8.76, 0.0, 21.5], [-9.63, -4.54, 21.5], [-10.51, -2.02, 21.5], [-7.0, -4.04, 21.5], [-1.44, 2.5, 23.59], [-4.11, 0.0, 23.59], [-4.95, 3.56, 23.59], [0.0, 0.0, 23.59], [-8.45, 2.5, 23.59], [-11.12, 0.0, 23.59], [-8.45, -2.5, 23.59], [-7.0, 0.0, 23.59], [-13.13, -1.52, 25.67], [-1.76, 0.0, 25.67], [-6.12, 1.52, 25.67], [-7.0, 4.04, 25.67], [-3.5, 2.02, 25.67], [-6.12, -1.52, 25.67], [-8.76, 0.0, 25.67], [-9.63, -4.54, 25.67], [-10.51, -2.02, 25.67], [-7.0, -4.04, 25.67], [-11.92, -3.58, 27.71], [-4.17, -0.01, 27.72], [-4.93, 3.55, 27.7], [-13.93, -0.01, 27.79], [-8.49, 2.5, 27.8], [-11.06, -0.0, 27.82], [-8.45, -2.46, 27.83], [-7.06, -0.01, 27.73], [-2.61, 4.43, 29.68], [-1.73, 0.01, 29.56], [-6.16, 1.58, 29.58], [-6.96, 4.07, 29.8], [-3.49, 2.0, 29.68], [-6.14, -1.45, 29.9], [-9.15, -0.09, 30.15], [-9.62, -4.54, 29.76], [-10.61, -2.14, 29.96], [-7.03, -3.98, 29.94], [-3.33, -0.05, 32.06], [-5.09, 3.31, 31.89], [-8.58, -2.77, 32.24], [-6.18, 0.35, 31.75], [-11.04, -4.11, 50.51], [-4.92, 1.81, 50.79], [-3.84, -1.64, 49.85], [-0.95, -0.04, 49.78], [-3.44, 2.27, 49.36], [-12.89, -0.79, 49.01], [-2.57, -0.53, 48.2], [-5.67, 0.2, 47.88], [-6.58, 3.38, 47.25], [-3.93, 4.87, 47.18], [-1.43, 1.98, 46.53], [-4.46, 2.72, 46.33], [-13.39, -0.03, 45.41], [-3.75, -0.06, 45.17], [-6.0, 2.38, 44.55], [-3.37, 3.86, 44.48], [-2.12, 0.23, 43.86], [-11.74, -2.83, 43.62], [-4.91, 3.51, 42.69], [-4.43, -1.84, 42.46], [-5.42, 1.35, 41.83], [-2.78, 2.85, 41.77], [-0.26, -0.02, 41.13], [-3.29, 0.69, 40.9], [-12.21, -2.06, 39.98], [-6.07, 3.97, 39.74], [-4.83, 0.34, 39.11], [-2.19, 1.82, 39.05], [-4.44, 4.26, 38.42], [-10.57, -4.87, 38.19], [-3.73, 1.49, 37.29], [-6.77, 2.2, 36.99], [-4.25, -0.68, 36.36], [-1.6, 0.77, 36.27], [-2.67, 4.13, 35.79], [-5.7, 4.68, 35.34], [-11.07, -3.94, 34.71], [-4.4, 2.03, 34.37], [-3.8, -1.77, 33.49], [-4.59, 5.36, 33.14], [-2.85, 2.44, 32.98], [-12.79, -0.65, 32.79], [-5.79, -1.07, 50.51], [-10.17, -1.22, 50.79], [-9.09, -4.67, 49.85], [-6.2, -3.08, 49.78], [-8.69, -0.76, 49.36], [-7.64, 2.25, 49.01], [-7.82, -3.57, 48.2], [-10.92, -2.83, 47.88], [-11.83, 0.34, 47.25], [-9.18, 1.83, 47.18], [-6.68, -1.05, 46.53], [-9.71, -0.31, 46.33], [-8.13, 3.01, 45.41], [-9.0, -3.09, 45.17], [-11.26, -0.66, 44.55], [-8.62, 0.83, 44.48], [-7.37, -2.8, 43.86], [-6.49, 0.2, 43.62], [-10.16, 0.48, 42.69], [-9.68, -4.88, 42.46], [-10.67, -1.68, 41.83], [-8.03, -0.18, 41.77], [-5.51, -3.06, 41.13], [-8.54, -2.34, 40.9], [-6.96, 0.97, 39.98], [-11.33, 0.94, 39.74], [-10.08, -2.69, 39.11], [-7.44, -1.21, 39.05], [-9.7, 1.23, 38.42], [-5.31, -1.84, 38.19], [-9.0, -1.51, 37.24], [-12.05, -0.77, 37.11], [-9.48, -3.69, 36.42], [-6.89, -2.19, 36.34], [-7.84, 1.15, 35.49], [-10.88, 1.72, 35.38], [-5.9, -0.91, 34.58], [-10.32, -1.22, 34.19], [-9.12, -4.63, 33.61], [-6.67, -2.97, 33.57], [-8.08, -0.13, 32.64], [-8.42, 2.62, 32.21]], "largest_force_eV_per_A": 0.033}, "notes_on_the_results": {"warnings": ["CaAgP's bare levels, and so the dipole, are those of its partly filled plane, and may be far from a real surface's. So may the line-up, where the crystals hardly bond.", "The joined cell has rearranged, moving an atom of Ca in CaAgP by 3.5 Å, and another search could end elsewhere.", "The crystals have begun to react or mix, and the values include that. These atoms have lost at least half of their shortest bonds to their own crystal, and are bonded to the other: 1 S of LaOS (from S to Ca) and 1 S of LaOS (from S to P)."]}, "run_times": ["structure search with the learned potential PET-MAD and D3 (192 atoms): 434 s on 16 vCPUs (Intel Xeon).", "r²SCAN+rVV10 potentials and edges of a bulk crystal in our DFT code, 2 runs (9 to 12 atoms): 7 to 8 s each on 16 vCPUs (AMD EPYC).", "HSE06 band edges of a bulk crystal in our DFT code, 2 runs (9 to 12 atoms): 9 to 12 s each on 16 vCPUs (AMD EPYC).", "r²SCAN+rVV10 relaxation of a slab in our DFT code, 3 runs (84 to 192 atoms): 81 to 1,131 s each on 16 vCPUs (AMD EPYC).", "r²SCAN+rVV10 single point of a slab in our DFT code, 3 runs (84 to 192 atoms): 51 to 309 s each on 16 vCPUs (AMD EPYC, Intel Xeon)."]}